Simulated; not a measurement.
{"step": "chd* → cyclo[CH2CHCHCHCHCH]* + H*", "abbreviations": {"chd": "1,3-cyclohexadiene, C6H8"}, "face": "TiN(100)", "method": "r²SCAN+rVV10 single points in two plane-wave PAW programs, our DFT code and VASP 6.6.1 (at 600 eV, mostly on its GW or hard potentials, with real-space projectors and from a rough start in RPBE), on a saddle and the minima on its two sides, as rev-vdW-DF2 made them from a learned potential's path. They share the slab of 96 atoms, the k-mesh and the smearing. Both values are without spin, so that they can be compared. rev-vdW-DF2 found no moment at the saddle, though r²SCAN may have a lower, magnetic state. The minima needn't be the lowest states of the reactants and products, and a star marks what is adsorbed. This tests the programs, and says nothing of the functional's own error.", "bonded": {"before": "no bond to the slab", "top": "H to 1 N and 1 Ti", "after": "C to 1 Ti; H to 1 N"}, "top_above_the_minimum_before_it_eV": {"our DFT code": 1.039, "VASP": 1.036, "difference": "0.003 eV, 0.3% of their mean size"}, "top_above_the_minimum_after_it_eV": {"our DFT code": 0.346, "VASP": 0.346, "difference": "0.000 eV, 0.0% of their mean size"}, "run_times": ["r²SCAN+rVV10 single point on a slab in our DFT code, with a search for lower electronic states, 3 runs (110 atoms): 252 to 363 s each on 16 vCPUs (Intel Xeon)."]}